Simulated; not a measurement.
{"series": "Local modes of N_O–Si_Hf in Hf₀.₅Zr₀.₅O₂ in hafnia's polar orthorhombic form, with Hf and Zr in alternate (001) planes, by charge", "what_changes": "the charge", "about": "These values are gathered from the members' own records, and the series may have further members that aren't given here. A pair of members is compared in the methods that have both. The methods disagree on it if two put it in opposite orders, each by more than any stated margin, and it's otherwise too close to tell if one is within that margin. Signs are counted likewise. A percentage is null where the mean size is within the margin. Agreement between methods doesn't show that they're right.", "quantities": [{"quantity": "the harmonic wavenumber of the highest local vibrational mode of the defect's light atoms and their neighbours, in cm⁻¹", "methods_and_checks": ["Plane-wave PAW DFT in VASP, by finite displacements, in cells of 64 to 224 sites. Each method relaxes the defect itself, on one fixed lattice. A mode counts as local only outside the host's phonon bands, so a defect with none may still vibrate faster than one whose mode lies in a gap between them. Another method's value is for the mode that is highest in r²SCAN, though it may not be that method's own highest. It's r²SCAN's value times their ratio, which may be from a smaller cell or fewer k-points. A small v is a vacancy. For modes of heavier atoms, r²SCAN passed a check against 45 measured lines in semiconductors, with none in an oxide. It found no mode for one. Its harmonic values of the rest were 2.0% off on average and 9% at worst, and its changes between defects in one host were 8% off, with the right sign in 269 of the 270 that were over 3%. HSE06 was about 2% off, and PBEsol and RPBE 3 to 4% too low."], "members": [{"member": "-1", "note": "In r²SCAN it lies 28% above the host's phonon bands. The light atom with the largest share is N (59%), which is nearest to Si at 1.67 Å and Zr at 2.21 Å.", "r²SCAN": 1004.0, "HSE06": 1007.0, "PBEsol": 976.0, "RPBE": 992.0}, {"member": "+2", "note": "In r²SCAN it lies 36% above the host's phonon bands. The light atom with the largest share is N (47%), which is nearest to O at 1.37 Å and Si at 1.80 Å.", "r²SCAN": 1063.0, "HSE06": 1155.0, "PBEsol": 1077.0, "RPBE": 1035.0}, {"member": "+3", "note": "In r²SCAN it lies 23% above the host's phonon bands. The light atom with the largest share is N (62%), which is nearest to O at 1.46 Å and O at 1.47 Å.", "r²SCAN": 964.0, "HSE06": 1027.0, "PBEsol": 950.0, "RPBE": 929.0}], "agreement": {"margin": 10.0, "all methods": {"on_each_member's_sign": {"agree": 3, "disagree": 0}, "on_each_pair's_order": {"agree": 2, "disagree": 1}}, "HSE06 against r²SCAN": {"on_each_member's_sign": {"agree": 3, "disagree": 0}, "on_each_pair's_order": {"agree": 2, "disagree": 1}, "mean_difference": 52.7, "mean_absolute_difference_as_percent_of_the_mean_size": 5.2, "mean_absolute_difference_in_changes_between_members_as_percent_of_their_mean_size": 89.9}, "PBEsol against r²SCAN": {"on_each_member's_sign": {"agree": 3, "disagree": 0}, "on_each_pair's_order": {"agree": 3, "disagree": 0}, "mean_difference": -9.33, "mean_absolute_difference_as_percent_of_the_mean_size": 1.8, "mean_absolute_difference_in_changes_between_members_as_percent_of_their_mean_size": 42.4}, "RPBE against r²SCAN": {"on_each_member's_sign": {"agree": 3, "disagree": 0}, "on_each_pair's_order": {"agree": 3, "disagree": 0}, "mean_difference": -25.0, "mean_absolute_difference_as_percent_of_the_mean_size": 2.5, "mean_absolute_difference_in_changes_between_members_as_percent_of_their_mean_size": 23.2}}}]}